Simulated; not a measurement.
{"series": "Local modes of an interstitial H paired with another defect, in cubic BN", "what_changes": "the partner, with the pair's charge", "about": "These values are gathered from the members' own records, and the series may have further members that aren't given here. A pair of members is compared in the methods that have both. The methods disagree on it if two put it in opposite orders, each by more than any stated margin, and it's otherwise too close to tell if one is within that margin. Signs are counted likewise. A percentage is null where the mean size is within the margin. Agreement between methods doesn't show that they're right.", "quantities": [{"quantity": "the harmonic wavenumber of the highest local vibrational mode of the defect's light atoms and their neighbours, in cm⁻¹", "methods_and_checks": ["Plane-wave PAW DFT in VASP, by finite displacements, in cells of 64 to 224 sites. Each method relaxes the defect itself, on one fixed lattice. A mode counts as local only outside the host's phonon bands, so a defect with none may still vibrate faster than one whose mode lies in a gap between them. Another method's value is for the mode that is highest in r²SCAN, though it may not be that method's own highest. It's r²SCAN's value times their ratio, which may be from a smaller cell or fewer k-points. A small v is a vacancy. For modes of H, r²SCAN passed a check against 43 measured lines, mostly stretches, in Si, Ge, III–V and II–VI compounds and oxides. Taking the anharmonic fundamental where one is given, it was 3.3% off on average and 12% at worst, and its changes between defects in one host were 15% off, with the right sign in all 61 that were over 3%. Ten of those stretches have only a harmonic value, which was 5% too high on average. With the same anharmonic shifts, HSE06 was about 4% off (mostly too high), PBEsol 6% (mostly too low) and RPBE 3%."], "members": [{"member": "v_B–H_i(-1)", "note": "In r²SCAN it lies 132% above the host's phonon bands. The light atom with the largest share is H (93%), which is nearest to N at 1.04 Å.", "r²SCAN": 3043.0, "HSE06": 3054.0, "PBEsol": 2838.0, "RPBE": 2977.0}, {"member": "v_B–H_i(-2)", "note": "In r²SCAN it lies 119% above the host's phonon bands. The light atom with the largest share is H (93%), which is nearest to N at 1.05 Å.", "r²SCAN": 2871.0, "HSE06": 2902.0, "PBEsol": 2602.0, "RPBE": 2759.0}, {"member": "v_B–H_i(0)", "note": "In r²SCAN it lies 151% above the host's phonon bands. The light atom with the largest share is H (94%), which is nearest to N at 1.02 Å.", "r²SCAN": 3297.0, "HSE06": 3337.0, "PBEsol": 3099.0, "RPBE": 3220.0}, {"member": "v_N–H_i(+1)", "note": "In r²SCAN it lies 67% above the host's phonon bands. The light atom with the largest share is H (93%), which is nearest to B at 1.22 Å.", "r²SCAN": 2194.0, "HSE06": 2192.0, "PBEsol": 2072.0, "RPBE": 2153.0}, {"member": "v_N–H_i(+2)", "note": "In r²SCAN it lies 1% above the host's phonon bands, but so near them that the longest longitudinal optical waves, which the cell lacks, may reach it. The light atom with the largest share is H (34%), which is nearest to B at 1.45 Å. The H is substitutional.", "r²SCAN": 1331.0, "HSE06": 1350.0}, {"member": "v_N–H_i(0)", "note": "In r²SCAN it lies 146% above the host's phonon bands. The light atom with the largest share is H (93%), which is nearest to B at 1.10 Å.", "r²SCAN": 3234.0, "HSE06": 3230.0, "PBEsol": 3100.0, "RPBE": 3180.0}, {"member": "H_i–H_i(0)", "note": "In r²SCAN it lies 191% above the host's phonon bands. The light atom with the largest share is H (95%), which is nearest to N at 0.99 Å and B at 1.44 Å.", "r²SCAN": 3814.0, "HSE06": 3935.0, "PBEsol": 3712.0, "RPBE": 3761.0}, {"member": "Be_B–H_i(0)", "note": "In r²SCAN it lies 152% above the host's phonon bands. The light atom with the largest share is H (94%), which is nearest to N at 1.02 Å and Be at 1.40 Å.", "r²SCAN": 3304.0, "HSE06": 3352.0, "RPBE": 3068.0}, {"member": "C_B–H_i(+1)", "note": "In r²SCAN it lies 103% above the host's phonon bands. The light atom with the largest share is H (95%), which is nearest to N at 1.05 Å and C at 1.25 Å.", "r²SCAN": 2668.0, "HSE06": 2758.0, "PBEsol": 2664.0, "RPBE": 2600.0}, {"member": "C_B–H_i(-2)", "note": "In r²SCAN it lies 168% above the host's phonon bands. The light atom with the largest share is H (93%), which is nearest to C at 1.03 Å.", "r²SCAN": 3518.0, "HSE06": 3541.0, "PBEsol": 3332.0, "RPBE": 3438.0}, {"member": "C_B–H_i(0)", "note": "In r²SCAN it lies 114% above the host's phonon bands. The light atom with the largest share is H (94%), which is nearest to C at 1.07 Å and N at 1.26 Å.", "r²SCAN": 2807.0, "HSE06": 2801.0, "PBEsol": 2609.0, "RPBE": 2709.0}, {"member": "C_N–H_i(0)", "note": "In r²SCAN it lies 146% above the host's phonon bands. The light atom with the largest share is H (92%), which is nearest to C at 1.07 Å and B at 1.40 Å.", "r²SCAN": 3232.0, "HSE06": 3225.0, "PBEsol": 3010.0, "RPBE": 3103.0}, {"member": "O_N–H_i(0)", "note": "In r²SCAN it lies 135% above the host's phonon bands. The light atom with the largest share is H (94%), which is nearest to B at 1.12 Å.", "r²SCAN": 3079.0, "HSE06": 3113.0, "PBEsol": 2925.0, "RPBE": 2981.0}, {"member": "Mg_B–H_i(-2)", "note": "In r²SCAN it lies 116% above the host's phonon bands. The light atom with the largest share is H (96%), which is nearest to B at 1.16 Å and Mg at 1.59 Å.", "r²SCAN": 2834.0, "HSE06": 2864.0, "PBEsol": 2615.0, "RPBE": 2678.0}, {"member": "Mg_B–H_i(0)", "note": "In r²SCAN it lies 176% above the host's phonon bands. The light atom with the largest share is H (94%), which is nearest to N at 0.99 Å.", "r²SCAN": 3617.0, "HSE06": 3596.0, "PBEsol": 3364.0, "RPBE": 3475.0}, {"member": "Si_B–H_i(0)", "note": "In r²SCAN it lies 106% above the host's phonon bands. The light atom with the largest share is H (97%), which is nearest to Si at 1.41 Å and B at 1.58 Å.", "r²SCAN": 2698.0, "HSE06": 2715.0, "PBEsol": 2587.0, "RPBE": 2632.0}, {"member": "S_N–H_i(0)", "note": "In r²SCAN it lies 123% above the host's phonon bands. The light atom with the largest share is H (95%), which is nearest to B at 1.14 Å.", "r²SCAN": 2923.0, "HSE06": 2973.0, "PBEsol": 2786.0, "RPBE": 2837.0}], "agreement": {"margin": 10.0, "all methods": {"on_each_member's_sign": {"agree": 17, "disagree": 0}, "on_each_pair's_order": {"agree": 123, "disagree": 9, "too_close_to_tell": 4}}, "HSE06 against r²SCAN": {"on_each_member's_sign": {"agree": 17, "disagree": 0}, "on_each_pair's_order": {"agree": 133, "disagree": 1, "too_close_to_tell": 2}, "mean_difference": 27.9, "mean_absolute_difference_as_percent_of_the_mean_size": 1.1, "mean_absolute_difference_in_changes_between_members_as_percent_of_their_mean_size": 6.4}, "RPBE against r²SCAN": {"on_each_member's_sign": {"agree": 16, "disagree": 0}, "on_each_pair's_order": {"agree": 114, "disagree": 3, "too_close_to_tell": 3}, "mean_difference": -97.6, "mean_absolute_difference_as_percent_of_the_mean_size": 3.2, "mean_absolute_difference_in_changes_between_members_as_percent_of_their_mean_size": 11.3}, "PBEsol against r²SCAN": {"on_each_member's_sign": {"agree": 15, "disagree": 0}, "on_each_pair's_order": {"agree": 96, "disagree": 5, "too_close_to_tell": 4}, "mean_difference": -168.0, "mean_absolute_difference_as_percent_of_the_mean_size": 5.5, "mean_absolute_difference_in_changes_between_members_as_percent_of_their_mean_size": 16.2}}}]}